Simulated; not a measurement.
{"formula": "Y6Ag16Al7", "space_group": "Fm-3m", "property": "plasma frequency and Fermi velocity", "method": {"name": "r²SCAN", "program": "The DFT code and BoltzTraP2 26.3.1", "known_error": "In our tests on 28 metals, its plasma frequencies missed the measured ones by 13% in the median and were mostly too high, most of all in the magnets Fe and FeSn, at 1.7 and 2.6 times the measured."}, "notes": ["BoltzTraP2 interpolated the bands from 1661 irreducible k-points. The sums over the Fermi surface are at 300 K, without spin–orbit coupling. The plasma frequency is Drude's, unscreened. All electrons are taken to have one mean free path λ, which isn't calculated. Correlations that make electrons heavier are left out."], "values": {"plasma_frequency_eV": 2.0, "rms_fermi_velocity_1e5_m_per_s": 2.77, "resistivity_times_mean_free_path_1e-16_ohm_m2": 37.9}, "structure": {"cell": {"a": 13.078}, "sites": [["Y", "24e", 0.2892, 0, 0], ["Ag", "32f", 0.1182, 0.1182, 0.1182], ["Ag", "32f", 0.3323, 0.3323, 0.3323], ["Al", "4a", 0, 0, 0], ["Al", "24d", 0, 0.25, 0.25]], "relaxed_in": "r²SCAN", "starting_structure": "a guess, made by putting other elements into another crystal's structure, and relaxing or resizing it with learned potentials"}, "ground_state": {"method": "r²SCAN", "program": "dft", "energy_above_hull_meV_per_atom": 3, "magnetic_order": "none"}, "notes_on_the_results": {"notes": ["On their own k-mesh, these sums have 0.38 states per eV and atom at the Fermi level."]}, "run_times": {"this_property": ["r²SCAN single point with band energies, 14 runs (29 atoms, 5×5×5 k-mesh): from 17 s (bands at 10 k-points) to 4.0 min (bands at 320 k-points) on 16 vCPUs, summing to 27 min.", "BoltzTraP2, band interpolation and Boltzmann transport, 7 runs (29 atoms, 10 bands): from 2 s (10 irreducible k-points) to 47 s (1,661 irreducible k-points) on 4 vCPUs (Intel Xeon), summing to 77 s.", "Together these used 7.2 vCPU-hours."]}}